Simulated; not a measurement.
{"material": "amorphous Si₆₁Y₂₆Al₁₃ oxide", "family": "silicate, aluminate and oxynitride glasses", "design": {"Al": 13, "Mg": 0, "Sr": 0, "La": 0, "Y": 26, "Sc": 0, "Ta": 0, "Ti": 0, "nitrogen": 0}, "nominal_atomic_percent": {"Si": 21.75, "Y": 9.27, "Al": 4.63, "O": 64.35}, "method": "One small cell of this glass, which a learned potential quenched from the melt. r²SCAN in the DFT code relaxed the atoms without spin, in a cell whose volume the potential had set, and HSE06 was run on the result. A gap lies between a cell's highest filled and lowest empty levels at Γ, so tail and defect states count. The formation energy is from the elements' crystals and O₂ and N₂ molecules, with no correction. The quench is many orders of magnitude faster than any real melt's, and the glass has no hydrogen or pores, so a deposited film may be denser or lighter. This composition may crystallise or unmix when it is really melted.", "check_against_measurements": "None of these values has been checked against measurements.", "atoms_in_the_cell": {"Al": 3, "O": 51, "Si": 18, "Y": 7}, "shows_crystalline_order": false, "formation_energy_ev_per_atom": -3.152, "r2scan_gap_ev": 4.982, "hse06_gap_ev": 6.069, "relaxation": {"converged": true, "steps": 15, "energy_change_ev": -0.183, "largest_force_left_ev_per_angstrom": 0.043}, "structure_from_the_learned_potential": {"cubic_cell_side_angstrom": 10.366, "positions_angstrom": {"Al": [[5.543, 7.04, 5.481], [5.469, 0.477, 4.998], [5.489, 8.742, 0.963]], "O": [[4.049, 5.907, 9.203], [9.385, 10.344, 1.016], [1.537, 7.965, 8.946], [2.126, 0.2, 9.482], [8.204, 1.873, 2.576], [8.189, 0.999, 9.344], [4.327, 9.421, 2.0], [9.992, 6.211, 5.058], [0.696, 4.981, 9.804], [4.305, 0.974, 3.771], [2.441, 5.044, 4.582], [0.242, 4.482, 7.248], [6.951, 3.072, 0.269], [8.841, 3.579, 8.929], [0.24, 2.252, 1.797], [5.226, 9.2, 5.616], [2.318, 6.894, 6.27], [1.124, 2.469, 5.715], [8.665, 6.454, 0.679], [2.784, 4.168, 6.975], [2.499, 9.28, 3.965], [2.507, 2.57, 0.345], [8.538, 8.652, 9.46], [9.205, 6.257, 8.49], [8.774, 7.483, 3.115], [6.751, 6.569, 9.247], [4.579, 7.122, 3.97], [4.92, 1.791, 6.11], [5.703, 0.043, 7.874], [2.328, 3.153, 2.983], [9.302, 8.571, 5.611], [3.292, 6.562, 1.88], [7.203, 0.663, 4.813], [1.421, 2.366, 8.336], [6.825, 9.79, 0.715], [3.31, 9.411, 7.483], [6.544, 2.552, 8.074], [4.013, 1.931, 8.652], [0.757, 9.67, 7.232], [7.252, 6.878, 5.221], [5.138, 4.825, 2.669], [0.699, 6.668, 2.017], [9.02, 2.596, 4.958], [2.305, 0.659, 2.056], [5.306, 7.598, 7.385], [4.692, 5.471, 5.883], [9.163, 4.875, 2.656], [6.488, 3.081, 3.951], [4.824, 8.354, 9.743], [10.107, 0.329, 3.564], [5.922, 7.145, 1.626]], "Si": [[9.597, 1.016, 2.228], [9.924, 4.731, 8.735], [8.741, 7.285, 4.747], [4.791, 6.413, 2.504], [7.628, 2.544, 9.294], [4.858, 9.193, 7.215], [1.933, 9.429, 8.341], [3.357, 10.214, 2.977], [5.19, 6.981, 8.98], [9.478, 6.401, 2.111], [5.279, 1.641, 7.695], [1.889, 2.176, 1.798], [8.186, 10.051, 10.314], [1.403, 3.308, 7.047], [8.239, 7.054, 9.601], [2.559, 1.761, 9.32], [3.078, 5.484, 6.051], [7.724, 2.057, 4.173]], "Y": [[4.239, 3.368, 4.223], [0.293, 7.4, 6.983], [7.146, 4.087, 2.04], [10.021, 0.432, 5.623], [0.332, 3.972, 4.133], [2.155, 7.214, 3.7], [2.225, 6.361, 10.332]]}}, "structure_relaxed_by_dft": {"cubic_cell_side_angstrom": 10.366, "positions_angstrom": {"Al": [[5.514, 7.05, 5.535], [5.544, 0.508, 5.041], [5.63, 8.645, 1.08]], "O": [[4.017, 5.956, 9.272], [9.638, 10.153, 0.906], [1.517, 7.994, 8.91], [2.086, 0.22, 9.419], [8.242, 1.461, 2.39], [8.155, 1.016, 9.536], [4.59, 9.376, 2.204], [10.008, 6.34, 5.015], [0.681, 5.011, 9.825], [4.346, 0.998, 3.84], [2.44, 5.01, 4.551], [0.155, 4.48, 7.269], [6.93, 3.181, 0.396], [8.845, 3.561, 9.06], [0.325, 2.078, 1.915], [5.278, 9.237, 5.667], [2.238, 6.889, 6.229], [1.043, 2.53, 5.665], [8.618, 6.529, 0.686], [2.708, 4.213, 6.979], [2.56, 9.295, 3.957], [2.429, 2.56, 0.294], [8.587, 8.646, 9.324], [9.168, 6.238, 8.491], [8.708, 7.534, 3.104], [6.723, 6.57, 9.313], [4.505, 7.18, 4.068], [5.031, 1.841, 6.151], [5.685, 0.068, 7.946], [2.397, 3.096, 2.924], [9.175, 8.624, 5.636], [3.215, 6.713, 1.945], [7.251, 0.736, 4.758], [1.373, 2.373, 8.274], [7.061, 9.541, 0.828], [3.301, 9.422, 7.463], [6.553, 2.552, 8.215], [3.979, 1.97, 8.625], [0.739, 9.688, 7.161], [7.216, 6.864, 5.2], [4.944, 4.871, 2.776], [0.658, 6.739, 1.994], [9.081, 2.523, 4.602], [2.532, 0.598, 1.96], [5.288, 7.638, 7.456], [4.651, 5.499, 5.944], [9.119, 4.941, 2.622], [6.565, 3.088, 3.616], [4.856, 8.36, 9.889], [10.211, 0.046, 3.532], [5.913, 6.966, 1.73]], "Si": [[9.707, 0.765, 2.202], [9.903, 4.726, 8.772], [8.694, 7.336, 4.731], [4.655, 6.465, 2.625], [7.608, 2.564, 9.464], [4.858, 9.23, 7.246], [1.898, 9.447, 8.284], [3.494, 10.189, 3.015], [5.163, 7.02, 9.055], [9.452, 6.467, 2.113], [5.299, 1.666, 7.75], [1.967, 2.075, 1.765], [8.312, 9.968, 10.335], [1.334, 3.352, 7.007], [8.23, 7.073, 9.575], [2.51, 1.776, 9.256], [3.029, 5.491, 6.02], [7.74, 2.003, 3.85]], "Y": [[4.262, 3.356, 4.189], [0.22, 7.433, 6.987], [6.973, 4.575, 1.921], [9.9, 0.442, 5.531], [0.378, 3.871, 3.929], [2.013, 7.283, 3.78], [2.175, 6.449, 0.013]]}}, "run_times": ["a learned potential's quench at 7 K/ps in LAMMPS, 4 melts to a run, 4 runs (401 atoms): 2,961 to 3,588 s each on 4 vCPUs (AMD EPYC).", "a learned potential's quench of 6 small cells in LAMMPS (81 atoms): 207 s on 4 vCPUs (AMD EPYC).", "r²SCAN relaxation, 6 runs (79 to 84 atoms): 24 to 106 s each on 16 vCPUs (AMD EPYC, Intel Xeon).", "r²SCAN single point, 6 runs (79 to 84 atoms): 8 to 12 s each on 16 vCPUs (Intel Xeon).", "HSE06 single point, 6 runs (79 to 84 atoms): 21 to 36 s each on 16 vCPUs (Intel Xeon)."]}